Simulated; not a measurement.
{"material": "P6₃/mmc Tm(0001) on Pbam Pb₃O₄(110)", "family": "metals on semiconductors and insulators", "design": {"substrate": "Pb3O4", "film": "Tm", "fit": 1}, "method": "Our DFT code. r²SCAN+rVV10 with PAW at 480 eV and a dipole correction, on two stoichiometric slabs that meet at one interface, in vacuum. A metal's slab is about 12 Å thick, and another's about 18 to 22 Å, or less in the densest crystals. The learned potential PET-MAD, with D3, thins the strained film, relaxes each slab's far face, and searches the placings of a few stored endings. It moves a magnetic metal, and some other magnets, only as a whole, and those thin as a usual metal does. For up to three pairs of endings, DFT then relaxes up to 6 Å on each side of the interface, with the rest of the film rigid, and the same atoms of each slab alone. The values are those of the pair with the highest work of separation less the cost of its two cuts, which is the potential's less what the bare slabs gain in DFT. Band edges are the unstrained bulk crystals' in HSE06, plus spin–orbit shifts from r²SCAN in VASP where an element is as heavy as Cu (in a magnet, only with Se, Br, Te or I). They are lined up by the atoms' potentials in each slab's middle, and followed to the interface along any field there. Where a metal's carriers enter r²SCAN's own bands, they are read just behind the relaxed atoms. The crystals were relaxed once beforehand in VASP's r²SCAN+rVV10, and PET-MAD ranked their faces.", "check_against_measurements": {"summary": "The barriers were compared with published measurements on 249 pairs, whatever face was measured and with a pair's two barriers related by its measured gap, and were 0.45 eV off for electrons and 0.53 for holes (root mean square), with the largest misses on wide gaps. Their differences between two substrates under one metal beat predicting none, though for electrons only narrowly without the gaps of over 5 eV, but those between two metals on one substrate didn't: they were 0.44 eV off against 0.38, though 70% of those measured at 0.2 eV or more had the right sign. The works were compared with those of 62 pairs, mostly from liquid drops on ceramics or glass and then raised by 28% (the median by which the solid metals' calculated surface energies exceed their liquids' measured surface tensions), and were 0.76 J/m² too high on average, most of all on nitrides, SiC and diamond, and their differences were worse than predicting none (1.04 against 0.54 J/m²). The dipole is unchecked. Where two metals' barriers were calculated to differ by 0.65 eV or more, the measured difference was typically a third of that, so a ranking of metals is the calculation's, and may not hold in real contacts. The 25 electron barriers that were calculated at 0.6 eV or less, with 1.5 eV or more for holes, were 0.5 eV too low on average. About a fifth of the library was added after this comparison: most of its magnets, ordered alloys and semimetals, every crystal of over 24 atoms, and those with Pr, Nd or a noble gas. Eleven electron barriers with those metals, seven of them Cr's, were then 0.77 eV off, or 0.43 without Cr on BN, which was 2.2 eV too low. Three more were stopped unfinished.", "properties": {"electron barrier": {"bar": "missed, with an error in a change of substrate of 0.63 eV, against a bar of 0.40 and 1.31 for predicting no change", "least_change_taken_as_resolved": "0.65 eV"}, "hole barrier": {"bar": "missed, with an error in a change of substrate of 0.80 eV, against a bar of 0.40 and 1.71 for predicting no change", "least_change_taken_as_resolved": "0.8 eV"}}, "failed": {"a barrier's change between two metals on one substrate": "an error of 0.44 eV, against a bar of 0.40 and 0.38 for predicting no change", "work of separation": "an error in a change of 1.04 J/m², against a bar of 0.45 and 0.54 for predicting no change"}}, "known_limit": "Against measurements of liquid metals on crystals with a gap, this method's works of separation did worse than predicting no change. They are those of ideal, clean faces, and can be many times the measured ones, above all on diamond, SiC and nitrides. Where our DFT code holds a lanthanide's 4f shell in the core, it uses pslibrary's PAW files with an added f projector. That projector was set by agreement with VASP, so a repeat in VASP isn't wholly independent.", "no_result": "In the learned potential PET-MAD the two crystals' atoms mix at once, so the search found no abrupt interface.", "run_times": ["HSE06 band edges of a bulk crystal in our DFT code (14 atoms): 11 s on 16 vCPUs (Intel Xeon).", "r²SCAN+rVV10 potentials and edges of a bulk crystal in our DFT code (14 atoms): 8 s on 16 vCPUs (AMD EPYC)."]}